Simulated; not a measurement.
{"formula": "AgCd2GaTe4", "space_group": "I-42m", "property": "Seebeck coefficient against doping and temperature", "of": {"carriers": "electrons"}, "method": {"name": "Boltzmann equation at a constant relaxation time, on r²SCAN's bands with spin–orbit coupling and without rVV10", "program": "The DFT code and BoltzTraP2 26.3.1", "known_error": "In our tests on 18 doped crystals with gaps under 1 eV in r²SCAN, it missed 76 measured coefficients by 24 μV/K in the median, and nine in ten by under 100."}, "notes": ["BoltzTraP2 interpolated the bands from 129 k-points that symmetry leaves distinct, and misses further points near the edges by about 1 meV.", "Each mass is that of one parabolic band with as many electrons and the same conductivity or Seebeck coefficient. Those are of the electrons alone, and count the undoped crystal's own among them.", "The values without an axis are for grains of all orientations side by side.", "While one sign of carrier conducts, the coefficient depends on how the relaxation time changes with energy, and not on its length. The second set of values has scattering in proportion to the density of states, which in doped crystals missed measurements by more, nearly always falling short, and sometimes had the wrong sign.", "Doping only moves the Fermi level in the static crystal's bands, which is crude at 10²¹ per cm³. Phonon drag and polarons are left out, and whether the crystal can be so doped or so heated isn't calculated.", "The remaining notes are on the crystal's structure and ground state.", "r²SCAN+rVV10 puts Cu's and Ag's filled d levels too high, so such a compound's gap is typically 0.6 to 1.1 eV too narrow, and can close.", "With spin–orbit coupling a gap in r²SCAN+rVV10 is usually too narrow, so it needn't be nearer the real one than the gap without."], "caution": "Some of these results are doubtful; see the notes after them.", "values": {"net_doping_per_cm3": [1e+18, 1e+19, 1e+20, 1e+21], "seebeck_coefficient_microvolt_per_K": {"300 K": [-189, -62, null, null], "600 K": [-280, -118, -60, null], "900 K": [-340, -171, -96, null]}, "seebeck_coefficient_with_scattering_by_density_of_states_microvolt_per_K": {"300 K": [-136, -24, null, null], "600 K": [-215, -59, 33, null], "900 K": [-268, -94, 23, null]}, "seebeck_coefficient_by_axis_microvolt_per_K": {"a": {"300 K": [-189, -62, null, null], "600 K": [-280, -118, -65, null], "900 K": [-342, -173, -104, null]}, "c": {"300 K": [-188, -61, null, null], "600 K": [-279, -117, -49, null], "900 K": [-337, -167, -76, null]}}, "conductivity_over_relaxation_time_1e18_per_ohm_m_s": {"300 K": [0.29, 2.3, null, null], "600 K": [0.25, 2.1, 11, null], "900 K": [0.22, 1.9, 10, null]}, "conductivity_over_relaxation_time_by_axis_1e18_per_ohm_m_s": {"a": {"300 K": [0.29, 2.3, null, null], "600 K": [0.25, 2.1, 12, null], "900 K": [0.22, 1.9, 11, null]}, "c": {"300 K": [0.29, 2.3, null, null], "600 K": [0.26, 2.2, 11, null], "900 K": [0.22, 1.9, 9.6, null]}}, "undoped_seebeck_coefficient_microvolt_per_K": {"600 K": -467, "900 K": -305}, "undoped_seebeck_coefficient_with_scattering_by_density_of_states_microvolt_per_K": {"600 K": -663, "900 K": -438}, "undoped_seebeck_coefficient_by_axis_microvolt_per_K": {"a": {"600 K": -473, "900 K": -309}, "c": {"600 K": -456, "900 K": -297}}, "undoped_conductivity_over_relaxation_time_1e18_per_ohm_m_s": {"600 K": 0.0013, "900 K": 0.032}, "undoped_conductivity_over_relaxation_time_by_axis_1e18_per_ohm_m_s": {"a": {"600 K": 0.0013, "900 K": 0.032}, "c": {"600 K": 0.0014, "900 K": 0.032}}, "undoped_carriers_of_each_sign_per_cm3": {"600 K": 4400000000000000.0, "900 K": 1.2e+17}, "fermi_level_above_the_conduction_band_bottom_eV": {"300 K": [0.02, 0.17, null, null], "600 K": [-0.03, 0.15, 0.48, null], "900 K": [-0.11, 0.11, 0.43, null]}, "conductivity_mass_in_electron_masses": {"300 K": [0.098, 0.12, null, null], "600 K": [0.11, 0.13, 0.25, null], "900 K": [0.13, 0.15, 0.27, null]}, "seebeck_mass_in_electron_masses": {"300 K": [0.087, 0.097, null, null], "600 K": [0.093, 0.1, 0.22, null], "900 K": [0.1, 0.12, 0.25, null]}, "highest_power_factor_over_relaxation_time_1e10_W_per_m_K2_s": {"300 K": 1.1, "600 K": 4.5, "900 K": 12}, "doping_at_that_power_factor_per_cm3": {"300 K": 2e+18, "600 K": 1e+20, "900 K": 2e+20}, "seebeck_coefficient_at_that_power_factor_microvolt_per_K": {"300 K": -136, "600 K": -61, "900 K": -96}, "with_a_coefficient_of_at_least_100_microvolt_per_K": {"highest_power_factor_over_relaxation_time_1e10_W_per_m_K2_s": {"600 K": 3.0, "900 K": 7.2}, "doping_at_that_power_factor_per_cm3": {"600 K": 7e+18, "900 K": 6e+19}, "seebeck_coefficient_at_that_power_factor_microvolt_per_K": {"600 K": -135, "900 K": -100}}, "gap_of_these_bands_eV": 0.79}, "structure": {"cell": {"a": 6.424, "c": 12.54}, "sites": [["Ag", "2a", 0, 0, 0], ["Cd", "4d", 0, 0.5, 0.25], ["Ga", "2b", 0, 0, 0.5], ["Te", "8i", 0.2396, 0.2396, 0.3823]], "relaxed_in": "r²SCAN+rVV10", "starting_structure": "a guess, made by putting other elements into another crystal's structure, and relaxing or resizing it with learned potentials"}, "ground_state": {"method": "r²SCAN+rVV10", "program": "dft", "energy_above_hull_meV_per_atom": 6, "magnetic_order": "none"}, "notes_on_the_results": {"notes": ["The bands have a gap of 0.79 eV, against a gap of 0.99 eV without spin–orbit coupling.", "Within 0.3 eV of their bottom, the conduction bands have minima at Γ (one valley).", "The undoped values hang on the gap, and the coefficient above all on the assumption that electrons and holes have the same relaxation time. At 600 K they hold only for a perfect crystal, since a real one's defects can outnumber so few carriers. At 300 K the gap is too wide for the sums to give them.", "A null Seebeck coefficient at one doping is where the Fermi level would lie over 0.5 eV beyond the gap, which wasn't calculated.", "The highest power factor is sought among the dopings of 10¹⁷ to 10²¹ per cm³ that give the coefficient the carriers' own sign, and leave the Fermi level within 0.5 eV of the gap. At 600 and 900 K it is still rising at one of those limits. At 600 and 900 K its coefficient is under 100 μV/K in size, so the carriers' own conduction of heat would leave a poor thermoelectric."]}, "run_times": {"this_property": ["r²SCAN single point, 2 runs (8 atoms): 10 s (32 k-points) and 17 s (147 k-points) on 4 vCPUs (AMD EPYC).", "r²SCAN single point with band energies, 2 runs (8 atoms, 5×5×5 k-mesh): 14 s (bands at 3 k-points) and 32 s (bands at 61 k-points) on 4 vCPUs (AMD EPYC).", "r²SCAN+SOC single point with band energies, 4 runs (8 atoms, 75 k-points): from 16 s (bands at 17 k-points) to 39 s (bands at 66 k-points) on 16 vCPUs (AMD EPYC), summing to 1.7 min.", "BoltzTraP2, band interpolation and Boltzmann transport (8 atoms, 10 bands, 129 irreducible k-points): 7 s on 4 vCPUs (AMD EPYC).", "BoltzTraP2, band interpolation and search for valleys (8 atoms, 10 bands, 129 irreducible k-points): 6 s on 4 vCPUs (AMD EPYC).", "Together these used 33 vCPU-minutes."]}}